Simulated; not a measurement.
{"material": "P6₃/mmc AlTi₄N₃(0001) on Pnma YScO₃(100)", "family": "metals on semiconductors and insulators", "design": {"substrate": "YScO3", "film": "AlTi4N3", "fit": 1}, "method": "One abrupt interface between two stoichiometric slabs in vacuum, at 0 K, with the film strained to the substrate. Indices are on the axes of each space group's standard setting. Each crystal was relaxed beforehand in r²SCAN+rVV10 in VASP. The learned potential PET-MAD ranked its faces and endings, and with D3 chose the arrangement, and but for magnetic metals and some other magnets set the film's thinning and inner displacements and each slab's far face, which DFT holds as they are. r²SCAN+rVV10 in our DFT code (PAW, 480 eV, dipole correction) relaxed up to 6 Å on each side of the interface, and the same atoms of each slab alone, for up to three pairs of endings. The values are those of the pair with the highest work of separation less the cost of its two cuts, which is the potential's less what the bare slabs gain in DFT. Band edges are those of the unstrained bulk crystals in HSE06, plus any spin–orbit shift from r²SCAN in VASP, lined up by the atoms' potentials in each slab's middle, and followed to the interface along any field there.", "check_against_measurements": {"summary": "The barriers were compared with published measurements on 249 pairs, whatever face was measured and with a pair's two barriers related by its measured gap, and were 0.45 eV off for electrons and 0.53 for holes (root mean square), with the largest misses on wide gaps. Their differences between two substrates under one metal beat predicting none, though for electrons only narrowly without the gaps of over 5 eV, but those between two metals on one substrate didn't: they were 0.44 eV off against 0.38, though 70% of those measured at 0.2 eV or more had the right sign. The works were compared with those of 62 pairs, mostly from liquid drops on ceramics or glass and then raised by 28% (the median by which the solid metals' calculated surface energies exceed their liquids' measured surface tensions), and were 0.76 J/m² too high on average, most of all on nitrides, SiC and diamond, and their differences were worse than predicting none (1.04 against 0.54 J/m²). The dipole is unchecked. Where two metals' barriers were calculated to differ by 0.65 eV or more, the measured difference was typically a third of that, so a ranking of metals is the calculation's, and may not hold in real contacts. The 25 electron barriers that were calculated at 0.6 eV or less, with 1.5 eV or more for holes, were 0.5 eV too low on average. About a fifth of the library was added after this comparison: most of its magnets, ordered alloys and semimetals, every crystal of over 24 atoms, and those with Pr, Nd or a noble gas. Eleven electron barriers with those metals, seven of them Cr's, were then 0.77 eV off, or 0.43 without Cr on BN, which was 2.2 eV too low. Three more were stopped unfinished.", "properties": {"electron barrier": {"bar": "missed, with an error in a change of substrate of 0.63 eV, against a bar of 0.40 and 1.31 for predicting no change", "least_change_taken_as_resolved": "0.65 eV"}, "hole barrier": {"bar": "missed, with an error in a change of substrate of 0.80 eV, against a bar of 0.40 and 1.71 for predicting no change", "least_change_taken_as_resolved": "0.8 eV"}}, "failed": {"a barrier's change between two metals on one substrate": "an error of 0.44 eV, against a bar of 0.40 and 0.38 for predicting no change", "work of separation": "an error in a change of 1.04 J/m², against a bar of 0.45 and 0.54 for predicting no change"}}, "known_limit": "Against measurements of liquid metals on crystals with a gap, this method's works of separation did worse than predicting no change. They are those of ideal, clean faces, and can be many times the measured ones, above all on diamond, SiC and nitrides.", "warnings": ["Nothing tests how far the two crystals would react in time, or whether this interface could be grown. Other faces, endings or oxygen contents can give very different values."], "caution": "Some of these results are doubtful; see the notes after them.", "substrate": {"formula": "YScO3", "space_group": "Pnma", "lattice_lengths_A": [5.715, 7.888, 5.417], "face": "(100)", "cells_in_the_ending": 1, "outer_planes_before_relaxing": "O₂, YO at 0.8 Å, Sc₂ at 1.1 Å, YO at 1.4 Å", "on_the_relaxed_bare_face": "each element's outermost atom lies at a depth of 0.0 Å for O, 0.7 Å for Y and 0.9 Å for Sc", "hse06_gap_eV": 6.3, "r2scan_rvv10_gap_without_spin_orbit_coupling_eV": 5.03, "spin_orbit_coupling_included": true, "bare_ionisation_energy_eV": 7.09, "bare_electron_affinity_eV": 0.78}, "film": {"formula": "AlTi4N3", "space_group": "P6_3/mmc", "lattice_lengths_A": [2.978, 2.978, 23.392], "face": "(0001)", "cells_in_the_ending": 1, "outer_planes_before_relaxing": "Ti, N at 1.2 Å, Ti at 2.4 Å", "on_the_relaxed_bare_face": "each element's outermost atom lies at a depth of 0.0 Å for Ti, 1.1 Å for N and 9.4 Å for Al", "note": "The lattice lengths are the unstrained crystal's, and the bare levels the strained film's.", "bare_work_function_eV": 4.89}, "fit": "11 cells of AlTi₄N₃(0001) on 2 of YScO₃(100), with [5-4-10] along [010], in 85.5 Å² and 228 atoms; the film is strained by +3.3% and −2.1% in the plane and −0.2% along its normal", "values": {"electron_barrier_eV": 1.68, "hole_barrier_eV": 4.63, "work_of_separation_J_per_m2": 2.4, "shortest_distance_across_A": 1.97, "interface_dipole_eV": 2.43}, "standard_errors": {}, "definitions": {"electron_barrier_eV": "The substrate's conduction edge less the Fermi level.", "hole_barrier_eV": "The Fermi level less the substrate's valence edge.", "work_of_separation_J_per_m2": "The energy to part the interface into two relaxed slabs, with the film still strained.", "shortest_distance_across_A": "The shortest distance between an atom of the substrate and one of the film.", "interface_dipole_eV": "How far joining raises the film's levels against the substrate's, from where a common vacuum level puts them."}, "search": ["the learned potential PET-MAD, with D3's dispersion, relaxed 32 placings of 2 pairs of endings, and has a work of separation of 2.85 J/m² for this one", "YScO₃ ends, before relaxing and in one cell of its face, in O₂, YO at 0.8 Å, Sc₂ at 1.1 Å, YO at 1.4 Å", "AlTi₄N₃ ends, before relaxing and in one cell of its face, in Ti, N at 1.2 Å, Ti at 2.4 Å"], "other_endings": ["in the same DFT with AlTi₄N₃ ending in Al, Ti at 2.2 Å, which ranks 0.78 J/m² behind: electron barrier 1.84 eV, hole barrier 4.46 eV, dipole +1.52 eV and work of separation 1.64 J/m², with a bare work function of 4.14 eV for AlTi₄N₃ and Al–O nearest across (its joined cell's furthest atom, of O, moved 0.56 Å)"], "bonding": "shortest distance across 1.97 Å (Ti–O, the film's atom first); contacts within 1.17 times their covalent radii and 0.7 Å of both atoms' shortest: Ti–O 12.9 per nm² at 1.97–2.49 Å, Ti–Sc 2.3 per nm² at 2.89–2.99 Å, Ti–Y 2.3 per nm² at 3.08–3.53 Å", "structure": {"cell_A": [[0.0, 7.888, 0.0], [-10.834, 0.0, 0.0], [0.0, 0.0, 43.2]], "symbols": "O O Y O Sc Sc O Y O O O O Y O Sc Sc O Y O O O O Y O Sc Sc O Y O O O O Y O Sc Sc O Y O O O O Y O Sc Sc O Y O O O O Y O Sc Sc O Y O O O O Y O Sc Sc O Y O O O O Y O Sc Sc O Y O O O O Y O Sc Sc O Y O O O O Y O Sc Sc O Y O O O O Y O Sc Sc O Y O O O O Y O Sc Sc O Y O O O O Y O Sc Sc O Y O O O O Y O Sc Sc O Y O O Al Ti N Ti N Ti N Ti Al Ti N Ti N Ti N Ti Al Ti N Ti N Ti N Ti Al Ti N Ti N Ti N Ti Al Ti N Ti N Ti N Ti Al Ti N Ti N Ti N Ti Al Ti N Ti N Ti N Ti Al Ti N Ti N Ti N Ti Al Ti N Ti N Ti N Ti Al Ti N Ti N Ti N Ti Al Ti N Ti N Ti N Ti", "substrate_atoms": 140, "positions_from_the_learned_potential_A": [[-1.98, 3.81, 6.59], [-1.98, 0.14, 6.59], [-2.62, 5.92, 7.26], [-4.84, 1.97, 7.03], [-5.59, 0.12, 7.44], [-5.59, 3.83, 7.44], [-0.51, 5.92, 7.6], [-2.76, 1.98, 7.6], [-3.84, 4.49, 8.54], [-3.84, 7.35, 8.54], [-1.02, 3.44, 9.19], [-1.02, 0.51, 9.19], [-5.27, 5.92, 9.86], [-3.43, 1.97, 9.86], [-2.74, 0.02, 10.23], [-2.74, 3.92, 10.23], [-2.03, 5.92, 10.47], [-0.11, 1.97, 10.62], [-4.37, 4.48, 11.37], [-4.37, 7.35, 11.37], [-1.68, 3.41, 11.98], [-1.68, 0.53, 11.98], [-2.81, 5.92, 12.72], [-4.71, 1.97, 12.76], [-5.42, 0.0, 13.09], [-5.42, 3.94, 13.09], [-0.7, 5.92, 13.41], [-2.61, 1.97, 13.45], [-3.73, 4.48, 14.19], [-3.73, 7.36, 14.19], [-1.03, 3.41, 14.84], [-1.03, 0.53, 14.84], [-5.31, 5.92, 15.58], [-3.41, 1.97, 15.62], [-2.71, 0.0, 15.94], [-2.71, 3.94, 15.94], [-2.01, 5.92, 16.27], [-0.1, 1.97, 16.31], [-4.39, 4.48, 17.04], [-4.39, 7.36, 17.04], [-1.68, 3.41, 17.7], [-1.68, 0.53, 17.7], [-2.81, 5.92, 18.44], [-4.71, 1.97, 18.47], [-5.42, 0.0, 18.8], [-5.42, 3.94, 18.8], [-0.7, 5.92, 19.13], [-2.61, 1.97, 19.16], [-3.73, 4.48, 19.9], [-3.73, 7.36, 19.9], [-1.03, 3.44, 20.59], [-1.04, 0.52, 20.55], [-5.29, 5.94, 21.3], [-3.37, 1.99, 21.4], [-2.72, 7.87, 21.63], [-2.72, 3.98, 21.63], [-2.02, 5.94, 21.97], [-0.05, 1.96, 21.91], [-4.38, 4.52, 22.86], [-4.34, 7.29, 22.91], [-1.79, 3.7, 23.52], [-1.69, 0.47, 23.37], [-2.79, 5.86, 24.1], [-4.75, 1.94, 24.11], [-5.47, 0.03, 24.62], [-5.52, 3.85, 24.55], [-0.57, 5.97, 24.93], [-2.64, 2.02, 24.57], [-4.02, 4.39, 25.89], [-3.51, 7.2, 25.88], [-7.4, 3.81, 6.59], [-7.4, 0.14, 6.59], [-8.04, 5.92, 7.26], [-10.26, 1.97, 7.03], [-0.17, 0.12, 7.44], [-0.17, 3.83, 7.44], [-5.92, 5.92, 7.6], [-8.18, 1.98, 7.6], [-9.26, 4.49, 8.54], [-9.26, 7.35, 8.54], [-6.43, 3.44, 9.19], [-6.43, 0.51, 9.19], [-10.69, 5.92, 9.86], [-8.84, 1.97, 9.86], [-8.16, 0.02, 10.23], [-8.16, 3.92, 10.23], [-7.45, 5.92, 10.47], [-5.53, 1.97, 10.62], [-9.79, 4.48, 11.37], [-9.79, 7.35, 11.37], [-7.1, 3.41, 11.98], [-7.1, 0.53, 11.98], [-8.23, 5.92, 12.72], [-10.13, 1.97, 12.76], [0.0, 0.0, 13.09], [0.0, 3.94, 13.09], [-6.12, 5.92, 13.41], [-8.02, 1.97, 13.45], [-9.15, 4.48, 14.19], [-9.15, 7.36, 14.19], [-6.44, 3.41, 14.84], [-6.44, 0.53, 14.84], [-10.73, 5.92, 15.58], [-8.83, 1.97, 15.62], [-8.13, 0.0, 15.94], [-8.13, 3.94, 15.94], [-7.42, 5.92, 16.27], [-5.52, 1.97, 16.31], [-9.81, 4.48, 17.04], [-9.81, 7.36, 17.04], [-7.1, 3.41, 17.7], [-7.1, 0.53, 17.7], [-8.23, 5.92, 18.44], [-10.13, 1.97, 18.47], [0.0, 0.0, 18.8], [0.0, 3.94, 18.8], [-6.12, 5.92, 19.13], [-8.02, 1.97, 19.16], [-9.15, 4.48, 19.9], [-9.15, 7.36, 19.9], [-6.44, 3.4, 20.53], [-6.4, 0.47, 20.6], [-10.74, 5.91, 21.27], [-8.76, 1.95, 21.38], [-8.1, 7.84, 21.61], [-8.11, 3.98, 21.62], [-7.39, 5.9, 22.02], [-5.53, 1.97, 21.98], [-9.8, 4.48, 22.71], [-9.77, 7.36, 22.76], [-7.01, 3.34, 23.29], [-7.07, 0.37, 23.46], [-8.31, 6.01, 24.09], [-10.36, 1.99, 24.08], [-0.07, 0.0, 24.5], [-10.83, 4.0, 24.55], [-6.41, 5.95, 25.39], [-8.23, 1.99, 24.54], [-8.89, 4.23, 25.22], [-9.17, 7.56, 25.64], [-4.64, 5.92, 36.61], [-2.97, 5.48, 34.4], [-3.29, 7.16, 33.26], [-4.6, 5.97, 32.06], [-2.94, 5.5, 30.83], [-3.25, 7.18, 29.61], [-4.59, 6.0, 28.41], [-3.02, 5.54, 27.28], [-6.61, 0.18, 36.61], [-4.94, 7.63, 34.4], [-5.26, 1.42, 33.26], [-6.57, 0.23, 32.06], [-4.92, 7.65, 30.83], [-5.24, 1.47, 29.63], [-6.53, 0.26, 28.43], [-4.8, 7.73, 27.39], [-5.63, 3.05, 36.61], [-3.96, 2.61, 34.4], [-4.28, 4.29, 33.26], [-5.58, 3.1, 32.06], [-3.93, 2.64, 30.84], [-4.27, 4.33, 29.6], [-5.58, 3.17, 28.42], [-3.94, 2.76, 27.32], [-9.57, 7.35, 36.61], [-7.9, 6.91, 34.4], [-8.22, 0.7, 33.26], [-9.52, 7.4, 32.06], [-7.88, 6.92, 30.81], [-8.19, 0.71, 29.57], [-9.5, 7.38, 28.33], [-7.79, 7.05, 27.13], [-8.58, 2.33, 36.61], [-6.91, 1.89, 34.4], [-7.23, 3.57, 33.26], [-8.54, 2.38, 32.06], [-6.9, 1.92, 30.83], [-7.23, 3.62, 29.57], [-8.51, 2.38, 28.4], [-6.82, 1.95, 27.32], [-7.6, 5.2, 36.61], [-5.93, 4.76, 34.4], [-6.25, 6.44, 33.26], [-7.55, 5.25, 32.06], [-5.92, 4.78, 30.83], [-6.26, 6.45, 29.56], [-7.56, 5.29, 28.27], [-5.87, 4.87, 27.23], [-1.69, 6.63, 36.61], [-0.02, 6.19, 34.4], [-0.34, 7.88, 33.26], [-1.65, 6.69, 32.06], [-10.82, 6.21, 30.81], [-0.33, 7.85, 29.54], [-1.62, 6.7, 28.33], [-0.06, 6.17, 27.05], [-0.7, 1.61, 36.61], [-9.87, 1.17, 34.4], [-10.19, 2.86, 33.26], [-0.66, 1.67, 32.06], [-9.84, 1.18, 30.81], [-10.14, 2.86, 29.59], [-0.63, 1.65, 28.39], [-9.82, 1.1, 27.21], [-10.55, 4.48, 36.61], [-8.88, 4.04, 34.4], [-9.2, 5.72, 33.26], [-10.51, 4.54, 32.06], [-8.86, 4.07, 30.82], [-9.19, 5.71, 29.49], [-10.5, 4.54, 28.36], [-8.87, 3.98, 27.12], [-3.66, 0.9, 36.61], [-1.99, 0.46, 34.4], [-2.31, 2.14, 33.26], [-3.61, 0.95, 32.06], [-1.95, 0.47, 30.83], [-2.3, 2.14, 29.61], [-3.58, 1.01, 28.43], [-1.98, 0.5, 27.26], [-2.67, 3.76, 36.61], [-1.0, 3.32, 34.4], [-1.32, 5.01, 33.26], [-2.63, 3.82, 32.06], [-0.97, 3.35, 30.83], [-1.29, 5.05, 29.57], [-2.61, 3.85, 28.42], [-0.98, 3.31, 27.39]], "relaxed_positions_A": [[-1.98, 3.81, 6.59], [-1.98, 0.14, 6.59], [-2.62, 5.92, 7.26], [-4.84, 1.97, 7.03], [-5.59, 0.12, 7.44], [-5.59, 3.83, 7.44], [-0.51, 5.92, 7.6], [-2.76, 1.98, 7.6], [-3.84, 4.49, 8.54], [-3.84, 7.35, 8.54], [-1.02, 3.44, 9.19], [-1.02, 0.51, 9.19], [-5.27, 5.92, 9.86], [-3.43, 1.97, 9.86], [-2.74, 0.02, 10.23], [-2.74, 3.92, 10.23], [-2.03, 5.92, 10.47], [-0.11, 1.97, 10.62], [-4.37, 4.48, 11.37], [-4.37, 7.35, 11.37], [-1.68, 3.41, 11.98], [-1.68, 0.53, 11.98], [-2.81, 5.92, 12.72], [-4.71, 1.97, 12.76], [-5.42, 0.0, 13.09], [-5.42, 3.94, 13.09], [-0.7, 5.92, 13.41], [-2.61, 1.97, 13.45], [-3.73, 4.48, 14.19], [-3.73, 7.36, 14.19], [-1.03, 3.41, 14.84], [-1.03, 0.53, 14.84], [-5.31, 5.92, 15.58], [-3.41, 1.97, 15.62], [-2.71, 0.0, 15.94], [-2.71, 3.94, 15.94], [-2.01, 5.92, 16.27], [-0.1, 1.97, 16.31], [-4.39, 4.48, 17.04], [-4.39, 7.36, 17.04], [-1.68, 3.41, 17.7], [-1.68, 0.53, 17.7], [-2.81, 5.92, 18.44], [-4.71, 1.97, 18.47], [-5.42, 0.0, 18.8], [-5.42, 3.94, 18.8], [-0.7, 5.92, 19.13], [-2.61, 1.97, 19.16], [-3.73, 4.48, 19.9], [-3.73, 7.36, 19.9], [-1.06, 3.44, 20.53], [-1.05, 0.55, 20.54], [-5.31, 5.93, 21.3], [-3.35, 1.99, 21.44], [-2.71, 7.87, 21.67], [-2.72, 3.99, 21.66], [-1.99, 5.94, 21.95], [0.01, 2.03, 21.87], [-4.38, 4.53, 22.84], [-4.39, 7.32, 22.82], [-1.75, 3.69, 23.5], [-1.81, 0.32, 23.54], [-2.54, 5.93, 24.19], [-4.84, 1.92, 24.14], [-5.45, -0.11, 24.55], [-5.56, 4.0, 24.48], [-0.19, 5.97, 24.86], [-2.75, 2.06, 24.55], [-4.1, 4.25, 25.92], [-3.64, 7.1, 25.82], [-7.4, 3.81, 6.59], [-7.4, 0.14, 6.59], [-8.04, 5.92, 7.26], [-10.26, 1.97, 7.03], [-0.17, 0.12, 7.44], [-0.17, 3.83, 7.44], [-5.92, 5.92, 7.6], [-8.18, 1.98, 7.6], [-9.26, 4.49, 8.54], [-9.26, 7.35, 8.54], [-6.43, 3.44, 9.19], [-6.43, 0.51, 9.19], [-10.69, 5.92, 9.86], [-8.84, 1.97, 9.86], [-8.16, 0.02, 10.23], [-8.16, 3.92, 10.23], [-7.45, 5.92, 10.47], [-5.53, 1.97, 10.62], [-9.79, 4.48, 11.37], [-9.79, 7.35, 11.37], [-7.1, 3.41, 11.98], [-7.1, 0.53, 11.98], [-8.23, 5.92, 12.72], [-10.13, 1.97, 12.76], [0.0, 0.0, 13.09], [0.0, 3.94, 13.09], [-6.12, 5.92, 13.41], [-8.02, 1.97, 13.45], [-9.15, 4.48, 14.19], [-9.15, 7.36, 14.19], [-6.44, 3.41, 14.84], [-6.44, 0.53, 14.84], [-10.73, 5.92, 15.58], [-8.83, 1.97, 15.62], [-8.13, 0.0, 15.94], [-8.13, 3.94, 15.94], [-7.42, 5.92, 16.27], [-5.52, 1.97, 16.31], [-9.81, 4.48, 17.04], [-9.81, 7.36, 17.04], [-7.1, 3.41, 17.7], [-7.1, 0.53, 17.7], [-8.23, 5.92, 18.44], [-10.13, 1.97, 18.47], [0.0, 0.0, 18.8], [0.0, 3.94, 18.8], [-6.12, 5.92, 19.13], [-8.02, 1.97, 19.16], [-9.15, 4.48, 19.9], [-9.15, 7.36, 19.9], [-6.44, 3.4, 20.51], [-6.43, 0.47, 20.55], [-10.71, 5.92, 21.29], [-8.74, 1.95, 21.32], [-8.1, 7.84, 21.65], [-8.09, 3.98, 21.65], [-7.4, 5.89, 22.05], [-5.55, 1.93, 22.02], [-9.83, 4.43, 22.66], [-9.81, 7.4, 22.73], [-7.0, 3.29, 23.24], [-7.05, 0.41, 23.4], [-8.51, 5.99, 24.18], [-10.29, 1.99, 23.96], [-0.03, 0.12, 24.57], [-10.8, 3.9, 24.63], [-6.44, 5.85, 25.23], [-8.17, 1.96, 24.62], [-8.84, 4.09, 25.19], [-9.04, 7.81, 25.59], [-4.68, 5.87, 36.65], [-3.01, 5.43, 34.43], [-3.33, 7.11, 33.29], [-4.63, 5.93, 32.1], [-2.98, 5.46, 30.86], [-3.31, 7.12, 29.62], [-4.64, 5.96, 28.4], [-3.06, 5.45, 27.26], [-6.65, 0.14, 36.65], [-4.98, 7.58, 34.43], [-5.3, 1.38, 33.29], [-6.6, 0.19, 32.1], [-4.96, 7.6, 30.86], [-5.28, 1.42, 29.65], [-6.58, 0.2, 28.45], [-4.87, 7.71, 27.38], [-5.66, 3.0, 36.65], [-3.99, 2.56, 34.43], [-4.31, 4.25, 33.29], [-5.62, 3.06, 32.1], [-3.97, 2.59, 30.87], [-4.3, 4.28, 29.63], [-5.61, 3.13, 28.44], [-3.99, 2.69, 27.34], [-9.6, 7.31, 36.65], [-7.93, 6.87, 34.43], [-8.25, 0.66, 33.29], [-9.56, 7.36, 32.1], [-7.92, 6.88, 30.84], [-8.24, 0.67, 29.6], [-9.56, 7.33, 28.33], [-7.86, 7.0, 27.16], [-8.62, 2.29, 36.65], [-6.95, 1.85, 34.43], [-7.27, 3.53, 33.29], [-8.57, 2.34, 32.1], [-6.94, 1.88, 30.86], [-7.26, 3.57, 29.6], [-8.55, 2.36, 28.42], [-6.86, 1.9, 27.41], [-7.63, 5.15, 36.65], [-5.96, 4.71, 34.43], [-6.28, 6.4, 33.29], [-7.59, 5.21, 32.1], [-5.95, 4.74, 30.86], [-6.28, 6.42, 29.58], [-7.61, 5.24, 28.3], [-5.9, 4.79, 27.24], [-1.72, 6.59, 36.65], [-0.05, 6.15, 34.43], [-0.37, 7.83, 33.29], [-1.68, 6.64, 32.1], [-10.86, 6.16, 30.84], [-0.36, 7.82, 29.56], [-1.67, 6.65, 28.34], [-0.13, 6.06, 27.06], [-0.74, 1.57, 36.65], [-9.9, 1.13, 34.43], [-10.22, 2.81, 33.29], [-0.7, 1.62, 32.1], [-9.89, 1.14, 30.85], [-10.2, 2.82, 29.59], [-0.67, 1.58, 28.39], [-9.83, 1.1, 27.26], [-10.59, 4.44, 36.65], [-8.92, 4.0, 34.43], [-9.24, 5.68, 33.29], [-10.54, 4.49, 32.1], [-8.91, 4.03, 30.84], [-9.24, 5.68, 29.53], [-10.53, 4.51, 28.38], [-8.9, 3.98, 27.15], [-3.69, 0.85, 36.65], [-2.02, 0.41, 34.43], [-2.34, 2.09, 33.29], [-3.65, 0.91, 32.1], [-2.0, 0.42, 30.85], [-2.34, 2.09, 29.62], [-3.63, 0.95, 28.44], [-2.03, 0.46, 27.26], [-2.71, 3.72, 36.65], [-1.04, 3.28, 34.43], [-1.36, 4.96, 33.29], [-2.67, 3.77, 32.1], [-1.01, 3.3, 30.85], [-1.35, 4.99, 29.58], [-2.66, 3.79, 28.41], [-1.0, 3.26, 27.37]], "largest_force_eV_per_A": 0.02}, "notes_on_the_results": {"warnings": ["The crystals have begun to react or mix, and the values include that. These atoms have lost at least half of their shortest bonds to their own crystal, and are bonded to the other: 1 O of YScO₃ (from Y to Ti)."]}, "run_times": ["structure search with the learned potential PET-MAD and D3 (228 atoms): 432 s on 16 vCPUs (AMD EPYC).", "r²SCAN+rVV10 potentials and edges of a bulk crystal in our DFT code (20 atoms): 13 s on 16 vCPUs (AMD EPYC).", "HSE06 band edges of a bulk crystal in our DFT code (20 atoms): 14 s on 60 vCPUs (AMD EPYC).", "r²SCAN+rVV10 relaxation of a slab in our DFT code, 5 runs (88 to 228 atoms): 71 to 947 s each on 16 vCPUs (Intel Xeon).", "r²SCAN+rVV10 single point of a slab in our DFT code, 2 runs (228 atoms): 354 to 431 s each on 60 vCPUs (Intel Xeon).", "r²SCAN+rVV10 single point of a slab in our DFT code, 3 runs (88 to 140 atoms): 37 to 343 s each on 16 vCPUs (Intel Xeon)."]}